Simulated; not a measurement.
{"reaction": "W(CH3)6 + HCOOH → W(HCOO)(CH3)5 + CH4", "what": "Protolysis in the gas: the HCOO of HCOOH takes the place of CH3 on W, and that leaves with its H.", "abbreviations": {"HCOO": "formate"}, "about": "One reaction of two uncharged molecules in the gas. The first is a precursor for atomic layer or chemical vapour deposition, a fragment of one or the product of its earlier exchanges, and the other a co-reactant, etchant, by-product or radical that it may meet. Such reactions run where doses overlap, and are only analogues of those on a surface. The reaction was listed by rule, so the same pair may react faster in another way, and its molecules may never have been made. Each is taken as a monomer, though some, such as BH3 and many of Al's, dimerise. Formulas show which atoms are joined, and no multiple bonds.", "method": {"program": "PySCF 2.15.1, in Gaussian basis sets with density fitting. Elements beyond Kr have scalar-relativistic core potentials, and lighter ones no relativity.", "search": "The learned potential OrbMol-v2 searched each molecule's shapes, conformers and spins. It sought the path from random guesses with the bonds half made, and by drawing the free molecules together, and followed each saddle down on both sides. Isomers of one complex are taken to interconvert freely.", "structures": "The lowest few forms of each molecule and the lowest path's saddles were relaxed in ωB97X-D3(BJ), in def2-TZVP with def2-SVP on C and H. So were that path's intermediates, and the reactants' complex and the deepest one where the potential binds them by over 34 kJ/mol, in one whole spin. That functional also gave the harmonic vibrations (by finite differences), the dipoles, the Mayer bond orders and the Hirshfeld charges, whose free atoms are spherical, spin-restricted Hartree–Fock ones.", "energies": "Single points on those structures in def2-TZVPD, with no counterpoise correction. ωB97M-V is the main method, and each molecule has the spin that is lowest in it. Open shells are unrestricted, and so is a singlet saddle, pair's complex or molecule with a partly filled d shell, where ωB97X-D3(BJ) finds that lower. Those states were tested for stability only in that functional, from which the others start. The d⁰ molecules of Cr, Ru and Os were tested too, unless a doubt says otherwise, but are taken as open shells only where all four functionals prefer that by 8 kJ/mol or more, since exact exchange favours it. Other singlet molecules are restricted and untested. r²SCAN has no exact exchange, and usually puts barriers too low. Spin–orbit coupling is left out, but for the levels of free O, OH and halogen atoms, which are from separate first-order PBE0 runs in our DFT code.", "thermal_terms": "Ideal gases at 1 bar, of rigid rotors with unscaled harmonic vibrations, each in one conformer. The entropy of modes under about 100 cm⁻¹ is damped by Grimme's formula. All the methods share these terms.", "rates": "Transition-state theory from the free reactants over each saddle, with Eckart's tunnelling. That is in series with their meeting, as hard spheres 5 Å across, and with the products' parting, by detailed balance with such a meeting (or for a single product, with its falling apart at kT/h). They're forward rates, in the limit of high pressure, with any complex in a steady state. An error of 10 kJ/mol changes one eightfold at 300 °C. The shared entropies' error can be tenfold too, and isn't in the spread."}, "known_errors": ["Against measurements on small molecules, ωB97M-V missed three of our five marks. Its reaction enthalpies are off by 7 kJ/mol on average (8%) in 27 cases with no transition metal, which passed, and by 20 (24%) in 14 with one, which missed. Its 16 rates of abstraction are off threefold on average, which passed. Its 12 other rates are off twentyfold, and their changes between like cases by 106%, which missed. The worst are its only two of transition metals: Ti(NMe2)4 with NH3 is ten million times too slow, for no known reason, and Fe(CO)4 with H2, which changes spin, 20,000 times too fast. Its 20 activation energies are off by 7 kJ/mol (42%), which missed. In that order CCSD(T), which lacks that Ti case, is off by 6%, 16%, elevenfold, eightfold and 21%. Four more cases have no calculated rate. Nearly all the rates are of silanes and germanes, and none is of Mo, W, Ru, Rh or Ir, nor of an exchange between centres, a silylation, an addition to an oxo or a transfer of O.", "In 47 random cases with a rate, most of them small, a separate search from other random starts gave one over ten times higher in 1 (2%), by 300,000 times, and over ten times lower in 2.", "DFT refines only the potential's lowest saddle for a stage, unless that fails. "], "molecules": {"W(CH3)6": {"spin": "singlet", "reacting_bonds": ["W–C 2.13 Å, order 1.09"], "charges_e": ["W +0.64"], "dipole_D": 1.19, "symmetry_number": 3}, "HCOOH": {"spin": "singlet", "reacting_bonds": ["H–O 0.97 Å, order 0.95"], "dipole_D": 1.52, "symmetry_number": 1}, "W(HCOO)(CH3)5": {"spin": "singlet", "reacting_bonds": ["W–O 2.25 Å, order 0.48; summed over that group's 2 donor atoms, 0.96"], "charges_e": ["W +0.65"], "dipole_D": 0.72, "symmetry_number": 1}, "CH4": {"spin": "singlet", "reacting_bonds": ["H–C 1.10 Å, order 1.00"], "dipole_D": 0.0, "symmetry_number": 12}}, "reaction_enthalpy_at_298_K_kJ_mol": {"ωB97M-V": -154.6, "PW6B95-D3(BJ)": -155.2, "PBE0-D3(BJ)": -138.8, "r²SCAN-D4": -160.2, "range": "21.4 kJ/mol, 14% of their mean size", "signs": "agree"}, "of_which_zero_point_kJ_mol": 1.2, "reaction_entropy_at_298_K_J_mol_K": -48.5, "ωB97M-V_reaction_free_energy_at_1_bar_kJ_mol": {"100 °C": -136.7, "200 °C": -132.1, "300 °C": -127.5, "400 °C": -122.9}, "paths": [{"whole_spin": "singlet", "tries": 128, "path": "The lowest found. A lower one may exist.", "stages": [{"saddle_between": "the reactants' complex and the products' complex, by descents on the potential, whose saddle is like this one", "imaginary_mode_cm-1": "1183i", "enthalpy_over_the_free_reactants_at_298_K_kJ_mol": {"ωB97M-V": 9.7, "PW6B95-D3(BJ)": 13.0, "PBE0-D3(BJ)": 13.8, "r²SCAN-D4": -2.1, "range": "15.9 kJ/mol, 165% of their mean size", "signs": "differ"}, "of_which_zero_point_kJ_mol": 3.9, "entropy_at_298_K_J_mol_K": -207.8, "parting": ["W–C 2.44 Å, order 0.67", "H–O 1.20 Å, order 0.50"], "forming": ["W–O 2.24 Å, order 0.45; summed over that group's 2 donor atoms, 0.47", "H–C 1.42 Å, order 0.39"], "charge_on_the_first_reactants_atoms_e": -0.01, "structure_Å": "W 0.00 0.00 0.00; C -0.70 -2.03 -0.11; H -0.95 -2.36 0.91; H -1.56 -2.21 -0.76; H 0.14 -2.66 -0.46; C 1.51 -0.80 1.28; H 1.04 -1.41 2.07; H 2.22 -0.10 1.74; H 2.07 -1.47 0.61; C 0.27 -0.42 -2.08; H 0.66 0.43 -2.66; H -0.68 -0.76 -2.51; H 1.00 -1.24 -2.15; C -0.03 1.40 1.99; H 0.78 1.58 2.72; H -0.51 0.48 2.37; H -0.77 2.20 2.07; C -2.08 0.15 0.55; H -2.40 1.15 0.87; H -2.33 -0.57 1.34; H -2.65 -0.13 -0.35; C -0.69 1.88 -0.93; H -1.51 1.59 -1.61; H 0.09 2.36 -1.54; H -1.09 2.63 -0.22; O 1.92 0.96 -0.63; C 2.33 2.06 -0.20; H 3.28 2.46 -0.60; O 1.73 2.75 0.68; H 0.85 2.03 1.08"}], "lowest_complexes_found": [{"what": "the reactants' complex", "enthalpy_over_the_free_reactants_at_298_K_kJ_mol": {"ωB97M-V": -21.3, "PW6B95-D3(BJ)": -16.2, "PBE0-D3(BJ)": -6.1, "r²SCAN-D4": -15.7, "range": "15.2 kJ/mol, 103% of their mean size", "signs": "agree"}, "entropy_at_298_K_J_mol_K": -190.0, "parting": ["W–C 2.23 Å, order 1.04", "H–O 0.98 Å, order 0.90"], "forming": ["W–O 2.43 Å, order 0.26", "H–C 2.27 Å, order 0.04"], "charge_on_the_first_reactants_atoms_e": -0.19}]}], "rates": {"°C": [100, 200, 300, 400], "log10_rate_constant_cm3_per_molecule_and_s": {"ωB97M-V": [-18.3, -17.9, -17.6, -17.3], "PW6B95-D3(BJ)": [-18.7, -18.2, -17.9, -17.6], "PBE0-D3(BJ)": [-18.8, -18.3, -17.9, -17.6], "r²SCAN-D4": [-16.8, -16.7, -16.6, -16.5], "range": [2.0, 1.6, 1.3, 1.1]}, "ωB97M-V_log10_chance_per_collision": [-8.8, -8.5, -8.2, -8.0], "ωB97M-V_limited_at_300_°C_by": "a saddle", "ωB97M-V_tunnelling_factor_at_the_highest_saddle": [2.2, 1.6, 1.4, 1.3]}, "run_times": ["search over shapes, conformers and spins, with the learned potential OrbMol-v2, 2 runs (25 atoms): 59 to 121 s each on 16 vCPUs (AMD EPYC, Intel Xeon).", "ωB97X-D3(BJ) relaxations and vibrations, and single points in four functionals, in PySCF, 2 runs (25 atoms): 1,721 to 2,346 s each on 8 vCPUs (AMD EPYC, Intel Xeon).", "search over shapes, conformers and spins, with the learned potential OrbMol-v2, 2 runs (5 atoms): 9 to 21 s each on 4 vCPUs (AMD EPYC, Intel Xeon).", "ωB97X-D3(BJ) relaxations and vibrations, and single points in four functionals, in PySCF, 2 runs (5 atoms): 15 to 63 s each on 4 vCPUs (AMD EPYC).", "search for a reaction's path, with the learned potential OrbMol-v2, 2 runs (30 atoms): 1,556 to 1,575 s each on 16 vCPUs (AMD EPYC).", "ωB97X-D3(BJ) saddle search and vibrations, and single points in four functionals, in PySCF (30 atoms): 2,369 s on 16 vCPUs (AMD EPYC).", "ωB97X-D3(BJ) relaxation of a complex, its vibrations, and single points in four functionals, in PySCF (30 atoms): 2,213 s on 16 vCPUs (AMD EPYC)."]}